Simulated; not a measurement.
{"material": "P4₂/nmc ZrO₂(100) on P2/c GdTaO₄(001)", "family": "junctions of semiconductors and insulators", "design": {"substrate": "GdTaO4", "film": "ZrO2 P4_2/nmc", "fit": 1}, "method": "One abrupt interface between two stoichiometric slabs in vacuum, at 0 K, with the film strained to the substrate. Indices are on the axes of each space group's standard setting. Each crystal was relaxed beforehand in r²SCAN+rVV10 in VASP. The learned potential PET-MAD ranked its faces and endings, and with D3 chose the arrangement, and but for magnetic metals and some other magnets set the film's thinning and inner displacements and each slab's far face, which DFT holds as they are. r²SCAN+rVV10 in our DFT code (PAW, 480 eV, dipole correction) relaxed up to 6 Å on each side of the interface, and the same atoms of each slab alone, for up to three pairs of endings. The values are those of the pair with the highest work of separation less the cost of its two cuts, which is the potential's less what the bare slabs gain in DFT. Band edges are those of the unstrained bulk crystals in HSE06, plus any spin–orbit shift from r²SCAN in VASP, lined up by the atoms' potentials in each slab's middle, and followed to the interface along any field there.", "check_against_measurements": {"summary": "The valence offsets were compared with published measurements on 103 pairs, whatever face was measured, and the conduction offsets on 40, many of them derived from measured gaps. They were 0.91 and 0.93 eV off (root mean square). Half of the valence offsets were within 0.38 eV, but 19 missed by over 1 eV, and the worst by 3.9 eV. Sorted afterwards, those with a face that is said to be made neutral by a partly filled plane, or with a warning of a field, did no better than predicting no change, and those with a gap of over 6 eV were about 1.2 eV off. The work and the dipole are unchecked. About a fifth of the library was added after this comparison: most of its magnets, ordered alloys and semimetals, every crystal of over 24 atoms, and those with Pr, Nd or a noble gas.", "properties": {"valence offset": {"bar": "missed, with a mean error in a change of 0.92 eV, against a bar of 0.35 and 1.76 for predicting no change", "least_change_taken_as_resolved": "0.95 eV"}, "conduction offset": {"bar": "missed, with a mean error in a change of 0.70 eV, against a bar of 0.35 and 1.42 for predicting no change", "least_change_taken_as_resolved": "0.95 eV"}}}, "known_limit": "Where our DFT code holds a lanthanide's 4f shell in the core, it uses pslibrary's PAW files with an added f projector. That projector was set by agreement with VASP, so a repeat in VASP isn't wholly independent.", "warnings": ["The 4f electrons of Gd are held in the core, as for a trivalent atom, by pslibrary's PAW files with an added f projector that was set by agreement with VASP.", "Nothing tests how far the two crystals would react in time, or whether this interface could be grown. Other faces, endings or oxygen contents can give very different values."], "caution": "Some of these results are doubtful; see the notes after them.", "substrate": {"formula": "GdTaO4", "space_group": "P2/c", "lattice_lengths_A": [5.141, 5.462, 5.326], "face": "(001)", "cells_in_the_ending": 1, "outer_planes_before_relaxing": "O, O at 0.5 Å, GdTa at 1.3 Å, O at 2.1 Å (the cut goes through a plane of O₂, and leaves it partly filled, with O)", "on_the_relaxed_bare_face": "each element's outermost atom lies at a depth of 0.0 Å for O, 1.1 Å for Gd and 1.1 Å for Ta", "hse06_gap_eV": 5.6, "r2scan_rvv10_gap_without_spin_orbit_coupling_eV": 4.54, "spin_orbit_coupling_included": true, "bare_ionisation_energy_eV": 8.46, "bare_electron_affinity_eV": 2.85}, "film": {"formula": "ZrO2", "space_group": "P4_2/nmc", "lattice_lengths_A": [3.596, 3.596, 5.201], "face": "(100)", "cells_in_the_ending": 1, "outer_planes_before_relaxing": "ZrO₂, ZrO₂ at 1.8 Å", "on_the_relaxed_bare_face": "each element's outermost atom lies at a depth of 0.0 Å for O and 0.3 Å for Zr", "note": "The lattice lengths are the unstrained crystal's, and the bare levels the strained film's.", "hse06_gap_eV": 5.69, "r2scan_rvv10_gap_without_spin_orbit_coupling_eV": 4.58, "spin_orbit_coupling_included": true, "bare_ionisation_energy_eV": 6.94, "bare_electron_affinity_eV": 1.25}, "fit": "3 cells of ZrO₂(100) on 2 of GdTaO₄(001), with [001] along [100], in 56.2 Å² and 183 atoms; the film is strained by +1.3% and −1.2% in the plane and −0.3% along its normal", "values": {"valence_offset_eV": 0.29, "conduction_offset_eV": 0.38, "work_of_separation_J_per_m2": 1.84, "shortest_distance_across_A": 1.94, "interface_dipole_eV": -1.23, "alignment": "staggered (type II), with the lower conduction edge in GdTaO₄ and the higher valence edge in ZrO₂"}, "standard_errors": {}, "definitions": {"valence_offset_eV": "The film's valence edge less the substrate's.", "conduction_offset_eV": "The film's conduction edge less the substrate's.", "work_of_separation_J_per_m2": "The energy to part the interface into two relaxed slabs, with the film still strained.", "shortest_distance_across_A": "The shortest distance between an atom of the substrate and one of the film.", "interface_dipole_eV": "How far joining raises the film's levels against the substrate's, from where a common vacuum level puts them."}, "search": ["the learned potential PET-MAD, with D3's dispersion, relaxed 32 placings, and has a work of separation of 1.87 J/m² for this one", "GdTaO₄ ends, before relaxing and in one cell of its face, in O, O at 0.5 Å, GdTa at 1.3 Å, O at 2.1 Å (the cut goes through a plane of O₂, and leaves it partly filled, with O)", "ZrO₂ ends, before relaxing and in one cell of its face, in ZrO₂, ZrO₂ at 1.8 Å", "the potential has no spin, and was given Y in place of Gd"], "other_endings": [], "bonding": "shortest distance across 1.94 Å (O–Ta, the film's atom first); contacts within 1.17 times their covalent radii and 0.7 Å of both atoms' shortest: O–Ta 1.8 per nm² at 1.94 Å, Zr–O 7.1 per nm² at 2.05–2.20 Å, O–Gd 3.6 per nm² at 2.27–2.37 Å", "structure": {"cell_A": [[5.141, 0.0, 0.0], [0.0, 10.923, 0.0], [0.0, 0.0, 51.2]], "symbols": "O O Gd Ta O O O O Gd Ta O O O O Gd Ta O O O O Gd Ta O O O O Gd Ta O O O O Gd Ta O O O O Gd Ta O O O O Gd Ta O O O O Gd Ta O O O O Gd Ta O O O O Gd Ta O O O O Gd Ta O O O O Gd Ta O O O O Gd Ta O O Zr O O Zr O O Zr O O Zr O O Zr O O Zr O O Zr O O Zr O O Zr O O Zr O O Zr O O Zr O O Zr O O Zr O O Zr O O Zr O O Zr O O Zr O O Zr O O Zr O O Zr O O Zr O O Zr O O Zr O O Zr O O Zr O O Zr O O Zr O O Zr O O Zr O O Zr O O Zr O O Zr O O", "substrate_atoms": 84, "positions_from_the_learned_potential_A": [[0.25, 2.74, 6.85], [3.38, 5.14, 7.03], [1.88, 1.29, 7.95], [4.48, 3.94, 7.9], [0.67, 5.08, 8.65], [3.16, 2.97, 8.99], [0.49, 2.45, 9.45], [3.1, 0.41, 9.72], [1.69, 4.16, 10.53], [4.28, 1.62, 10.54], [0.29, 0.4, 11.34], [2.93, 2.41, 11.76], [0.17, 3.02, 11.96], [2.78, 5.01, 12.38], [1.39, 1.28, 13.17], [3.96, 3.79, 13.17], [0.0, 5.01, 13.95], [2.63, 3.07, 14.44], [4.99, 2.39, 14.53], [2.47, 0.46, 15.03], [1.08, 4.18, 15.81], [3.65, 1.68, 15.81], [4.84, 0.46, 16.59], [2.32, 2.39, 17.09], [4.68, 3.07, 17.18], [2.16, 5.01, 17.67], [0.77, 1.28, 18.45], [3.34, 3.79, 18.45], [4.53, 5.01, 19.24], [2.01, 3.06, 19.67], [4.39, 2.38, 19.75], [1.88, 0.43, 20.3], [0.51, 4.2, 20.97], [3.13, 1.61, 21.02], [4.34, 0.51, 21.86], [1.83, 2.5, 22.18], [4.27, 3.0, 22.35], [1.44, 5.11, 22.82], [0.36, 1.45, 23.76], [2.89, 4.01, 23.29], [4.14, 4.51, 24.6], [2.0, 3.07, 24.62], [0.25, 8.2, 6.85], [3.38, 10.6, 7.03], [1.88, 6.76, 7.95], [4.48, 9.41, 7.9], [0.67, 10.54, 8.65], [3.16, 8.44, 8.99], [0.49, 7.91, 9.45], [3.1, 5.87, 9.72], [1.69, 9.62, 10.53], [4.28, 7.09, 10.54], [0.29, 5.86, 11.34], [2.93, 7.87, 11.76], [0.17, 8.48, 11.96], [2.78, 10.47, 12.38], [1.39, 6.74, 13.17], [3.96, 9.25, 13.17], [0.0, 10.47, 13.95], [2.63, 8.53, 14.44], [4.99, 7.86, 14.53], [2.47, 5.92, 15.03], [1.08, 9.64, 15.81], [3.65, 7.14, 15.81], [4.84, 5.92, 16.59], [2.32, 7.86, 17.09], [4.68, 8.53, 17.18], [2.16, 10.47, 17.67], [0.77, 6.74, 18.45], [3.34, 9.25, 18.45], [4.53, 10.47, 19.24], [2.0, 8.55, 19.75], [4.33, 7.78, 19.85], [1.83, 5.98, 20.32], [0.49, 9.67, 21.15], [2.98, 7.2, 21.19], [3.97, 5.78, 22.08], [1.61, 7.94, 22.45], [3.99, 8.69, 22.31], [1.5, 10.52, 23.11], [0.16, 6.52, 23.89], [2.81, 9.33, 23.81], [3.98, 10.73, 24.37], [3.38, 7.47, 24.46], [2.99, 0.11, 44.03], [1.88, 1.93, 44.35], [4.31, 1.93, 44.3], [0.47, 1.93, 42.74], [1.65, 0.11, 42.5], [4.25, 0.11, 42.48], [3.34, 0.11, 40.57], [2.4, 1.93, 40.57], [4.96, 1.93, 40.71], [0.83, 1.93, 38.88], [1.85, 0.11, 38.88], [4.43, 0.11, 38.88], [3.39, 0.11, 37.09], [2.37, 1.93, 37.09], [4.93, 1.92, 37.09], [0.83, 1.93, 35.3], [1.85, 0.11, 35.3], [4.43, 0.11, 35.3], [3.39, 0.11, 33.5], [2.37, 1.93, 33.5], [4.93, 1.92, 33.5], [0.83, 1.93, 31.71], [1.85, 0.11, 31.71], [4.43, 0.11, 31.71], [3.37, 0.13, 29.93], [2.3, 1.88, 29.8], [4.88, 2.04, 29.96], [0.83, 1.98, 28.1], [2.1, 10.72, 28.09], [4.64, 0.3, 28.19], [3.51, 0.1, 26.45], [2.28, 1.75, 26.67], [4.73, 1.83, 25.95], [2.99, 3.75, 44.03], [1.88, 5.57, 44.35], [4.31, 5.57, 44.3], [0.47, 5.57, 42.74], [1.65, 3.75, 42.5], [4.25, 3.75, 42.48], [3.34, 3.75, 40.57], [2.4, 5.57, 40.57], [4.96, 5.57, 40.71], [0.83, 5.57, 38.88], [1.85, 3.75, 38.88], [4.43, 3.75, 38.88], [3.39, 3.75, 37.09], [2.37, 5.57, 37.09], [4.93, 5.57, 37.09], [0.83, 5.57, 35.3], [1.85, 3.75, 35.3], [4.43, 3.75, 35.3], [3.39, 3.75, 33.5], [2.37, 5.57, 33.5], [4.93, 5.57, 33.5], [0.83, 5.57, 31.71], [1.85, 3.75, 31.71], [4.43, 3.75, 31.71], [3.5, 3.8, 29.85], [2.42, 5.65, 29.83], [5.05, 5.33, 29.89], [0.98, 5.68, 27.98], [1.96, 3.77, 28.16], [4.61, 3.69, 27.93], [3.26, 3.54, 26.37], [2.63, 5.53, 26.6], [0.17, 6.39, 26.12], [2.99, 7.39, 44.03], [1.88, 9.21, 44.35], [4.31, 9.22, 44.3], [0.47, 9.21, 42.74], [1.65, 7.39, 42.5], [4.25, 7.39, 42.48], [3.34, 7.4, 40.57], [2.4, 9.22, 40.57], [4.96, 9.22, 40.71], [0.83, 9.21, 38.88], [1.85, 7.39, 38.88], [4.43, 7.4, 38.88], [3.39, 7.39, 37.09], [2.37, 9.21, 37.09], [4.93, 9.21, 37.09], [0.83, 9.21, 35.3], [1.85, 7.39, 35.3], [4.43, 7.4, 35.3], [3.39, 7.39, 33.5], [2.37, 9.21, 33.5], [4.93, 9.21, 33.5], [0.83, 9.21, 31.71], [1.85, 7.39, 31.71], [4.43, 7.4, 31.71], [3.37, 7.46, 29.97], [2.34, 9.21, 30.09], [4.87, 9.28, 29.92], [0.76, 9.22, 28.18], [2.04, 7.6, 28.05], [4.62, 7.26, 28.35], [3.5, 7.41, 26.51], [2.22, 9.34, 25.67], [4.63, 9.22, 26.64]], "relaxed_positions_A": [[0.25, 2.74, 6.85], [3.38, 5.14, 7.03], [1.88, 1.29, 7.95], [4.48, 3.94, 7.9], [0.67, 5.08, 8.65], [3.16, 2.97, 8.99], [0.49, 2.45, 9.45], [3.1, 0.41, 9.72], [1.69, 4.16, 10.53], [4.28, 1.62, 10.54], [0.29, 0.4, 11.34], [2.93, 2.41, 11.76], [0.17, 3.02, 11.96], [2.78, 5.01, 12.38], [1.39, 1.28, 13.17], [3.96, 3.79, 13.17], [0.0, 5.01, 13.95], [2.63, 3.07, 14.44], [4.99, 2.39, 14.53], [2.47, 0.46, 15.03], [1.08, 4.18, 15.81], [3.65, 1.68, 15.81], [4.84, 0.46, 16.59], [2.32, 2.39, 17.09], [4.68, 3.07, 17.18], [2.16, 5.01, 17.67], [0.77, 1.28, 18.45], [3.34, 3.79, 18.45], [4.53, 5.01, 19.24], [2.01, 3.06, 19.67], [4.39, 2.39, 19.78], [1.89, 0.44, 20.32], [0.49, 4.19, 21.01], [3.12, 1.62, 21.05], [4.3, 0.48, 21.9], [1.82, 2.53, 22.2], [4.25, 2.98, 22.4], [1.43, 5.14, 22.88], [0.35, 1.45, 23.81], [2.88, 4.03, 23.33], [4.12, 4.51, 24.65], [1.98, 3.08, 24.66], [0.25, 8.2, 6.85], [3.38, 10.6, 7.03], [1.88, 6.76, 7.95], [4.48, 9.41, 7.9], [0.67, 10.54, 8.65], [3.16, 8.44, 8.99], [0.49, 7.91, 9.45], [3.1, 5.87, 9.72], [1.69, 9.62, 10.53], [4.28, 7.09, 10.54], [0.29, 5.86, 11.34], [2.93, 7.87, 11.76], [0.17, 8.48, 11.96], [2.78, 10.47, 12.38], [1.39, 6.74, 13.17], [3.96, 9.25, 13.17], [0.0, 10.47, 13.95], [2.63, 8.53, 14.44], [4.99, 7.86, 14.53], [2.47, 5.92, 15.03], [1.08, 9.64, 15.81], [3.65, 7.14, 15.81], [4.84, 5.92, 16.59], [2.32, 7.86, 17.09], [4.68, 8.53, 17.18], [2.16, 10.47, 17.67], [0.77, 6.74, 18.45], [3.34, 9.25, 18.45], [4.53, 10.47, 19.24], [2.02, 8.54, 19.75], [4.36, 7.81, 19.9], [1.86, 5.98, 20.34], [0.48, 9.65, 21.17], [3.0, 7.2, 21.2], [3.96, 5.75, 22.1], [1.66, 7.97, 22.43], [4.09, 8.56, 22.47], [1.51, 10.52, 23.13], [0.13, 6.61, 23.9], [2.79, 9.3, 23.86], [3.98, 10.69, 24.42], [3.23, 7.41, 24.53], [2.96, 0.09, 44.07], [1.84, 1.91, 44.39], [4.27, 1.91, 44.34], [0.43, 1.91, 42.78], [1.61, 0.09, 42.54], [4.22, 0.09, 42.52], [3.3, 0.09, 40.61], [2.37, 1.91, 40.61], [4.92, 1.91, 40.75], [0.8, 1.91, 38.92], [1.82, 0.09, 38.92], [4.39, 0.09, 38.92], [3.36, 0.09, 37.13], [2.34, 1.91, 37.13], [4.9, 1.9, 37.13], [0.8, 1.91, 35.34], [1.82, 0.09, 35.34], [4.39, 0.09, 35.34], [3.36, 0.09, 33.54], [2.34, 1.91, 33.54], [4.9, 1.9, 33.54], [0.8, 1.91, 31.75], [1.82, 0.09, 31.75], [4.39, 0.09, 31.75], [3.33, 0.1, 29.97], [2.28, 1.86, 29.85], [4.86, 2.02, 29.98], [0.8, 1.96, 28.12], [2.08, 10.7, 28.13], [4.61, 0.26, 28.22], [3.48, 0.07, 26.49], [2.24, 1.72, 26.68], [4.71, 1.81, 26.02], [2.96, 3.73, 44.07], [1.84, 5.55, 44.39], [4.27, 5.55, 44.34], [0.43, 5.55, 42.78], [1.61, 3.73, 42.54], [4.22, 3.73, 42.52], [3.3, 3.73, 40.61], [2.37, 5.55, 40.61], [4.92, 5.55, 40.75], [0.8, 5.55, 38.92], [1.82, 3.73, 38.92], [4.39, 3.73, 38.92], [3.36, 3.73, 37.13], [2.34, 5.55, 37.13], [4.9, 5.54, 37.13], [0.8, 5.55, 35.34], [1.82, 3.73, 35.34], [4.39, 3.73, 35.34], [3.36, 3.73, 33.54], [2.34, 5.55, 33.54], [4.9, 5.54, 33.54], [0.8, 5.55, 31.75], [1.82, 3.73, 31.75], [4.39, 3.73, 31.75], [3.46, 3.77, 29.89], [2.39, 5.62, 29.87], [5.01, 5.32, 29.92], [0.94, 5.66, 28.02], [1.93, 3.73, 28.18], [4.57, 3.68, 27.97], [3.24, 3.52, 26.41], [2.61, 5.5, 26.68], [0.14, 6.38, 26.15], [2.96, 7.37, 44.07], [1.84, 9.19, 44.39], [4.27, 9.19, 44.34], [0.43, 9.19, 42.78], [1.61, 7.37, 42.54], [4.22, 7.37, 42.52], [3.3, 7.37, 40.61], [2.37, 9.19, 40.61], [4.92, 9.19, 40.75], [0.8, 9.19, 38.92], [1.82, 7.37, 38.92], [4.39, 7.37, 38.92], [3.36, 7.37, 37.13], [2.34, 9.19, 37.13], [4.9, 9.19, 37.13], [0.8, 9.19, 35.34], [1.82, 7.37, 35.34], [4.39, 7.37, 35.34], [3.36, 7.37, 33.54], [2.34, 9.19, 33.54], [4.9, 9.19, 33.54], [0.8, 9.19, 31.75], [1.82, 7.37, 31.75], [4.39, 7.37, 31.75], [3.33, 7.43, 30.01], [2.28, 9.19, 30.12], [4.82, 9.26, 29.96], [0.71, 9.2, 28.22], [2.01, 7.58, 28.09], [4.6, 7.25, 28.4], [3.47, 7.37, 26.56], [2.17, 9.36, 25.69], [4.6, 9.18, 26.66]], "largest_force_eV_per_A": 0.026}, "notes_on_the_results": {"warnings": ["GdTaO₄'s bare levels, and so the dipole, are those of its partly filled plane, and may be far from a real surface's. So may the line-up, where the crystals hardly bond.", "The joined cell has rearranged, moving an atom of O in GdTaO₄ by 2.2 Å, and another search could end elsewhere."]}, "run_times": ["structure search with the learned potential PET-MAD and D3 (183 atoms): 545 s on 16 vCPUs (AMD EPYC).", "r²SCAN+rVV10 potentials and edges of a bulk crystal in our DFT code (12 atoms): 5 s on 16 vCPUs (AMD EPYC).", "HSE06 band edges of a bulk crystal in our DFT code (12 atoms): 31 s on 16 vCPUs (AMD EPYC).", "r²SCAN+rVV10 potentials and edges of a bulk crystal in our DFT code (6 atoms): 4 s on 16 vCPUs (AMD EPYC).", "HSE06 band edges of a bulk crystal in our DFT code (6 atoms): 6 s on 16 vCPUs (AMD EPYC).", "r²SCAN+rVV10 relaxation of a slab in our DFT code, 2 runs (84 to 183 atoms): 453 to 1,470 s each on 16 vCPUs (AMD EPYC, Intel Xeon).", "r²SCAN+rVV10 single point of a slab in our DFT code, 2 runs (84 to 183 atoms): 55 to 354 s each on 16 vCPUs (AMD EPYC).", "r²SCAN+rVV10 relaxation of a slab in our DFT code (99 atoms): 78 s on 16 vCPUs (Intel Xeon).", "r²SCAN+rVV10 single point of a slab in our DFT code (99 atoms): 45 s on 16 vCPUs (AMD EPYC)."]}